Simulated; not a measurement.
{"formula": "Ti5FeSb3", "space_group": "P6_3/mcm", "property": "magnetocrystalline anisotropy and orbital moments", "method": {"name": "r²SCAN with spin–orbit coupling, in the projected form, by second variation, summed by tetrahedra, without the spins' canting", "program": "dft", "known_error": "On 20 ferromagnetic metals in our tests, given their measured structures and orders, it had the measured easy direction for 16 and the anisotropy constant within a factor of two for 10, but another order can reverse its sign. r²SCAN has no unique form for spins that can tilt. On 60 random magnets with small cells, in the DFT code but with smearing, older PAW data and coarser k-meshes, the spin–orbit part in its multicollinear form, which we trust less, differed from the projected form's by a median of 21%, and had the other sign for 6."}, "notes": ["The anisotropy is for 0 K, and includes the dipolar energy. We haven't tested the orbital moments against measurements.", "An element's sites are numbered as they come in the structure.", "The remaining notes are on the crystal's structure and ground state.", "r²SCAN can give a metal moments that are too large, or that the real one lacks, and can choose the wrong order."], "values": {"anisotropy_constant_MJ_per_m3": 0.18, "anisotropy_energy_meV_per_magnetic_atom": 0.18, "easy_axis": "c", "direction_is_clear_of_the_k_point_error": true, "spin_magnetisation_T": 0.1, "orbital_moments_μB": {"spins along c": {"Ti1": -0.002, "Ti2": -0.012, "Fe": 0.052}, "spins along a": {"Ti1": 0.0, "Ti2": -0.011, "Fe": 0.043}}}, "structure": {"cell": {"a": 8.171, "c": 5.467}, "sites": [["Ti", "4d", "1/3", "2/3", 0], ["Ti", "6g", 0.2669, 0, 0.25], ["Fe", "2b", 0, 0, 0], ["Sb", "6g", 0.6176, 0, 0.25]], "relaxed_in": "r²SCAN", "starting_structure": "a guess, made by putting other elements into another crystal's structure, and relaxing or resizing it with learned potentials"}, "ground_state": {"method": "r²SCAN", "program": "dft", "energy_above_hull_meV_per_atom": 0, "magnetic_order": "ferromagnetic"}, "notes_on_the_results": {"notes": ["Spin–orbit coupling is added to the collinear state by second variation. In r²SCAN the spin moments within atomic spheres are Ti1 0.09, Ti2 −0.39, Fe 2.53, Sb 0.04 μB. The magnetic atoms are taken to be those of Fe.", "The easy axis is c. Spins at right angles to it, along a, cost 0.177 meV per magnetic atom more, so K = 0.179 MJ/m³, to within about 0.011 from the k-points and how they are summed.", "In meV per magnetic atom, the energy along a less that along c is made of +0.151 from spin–orbit coupling in second variation with smearing, −0.022 from removing the smearing and +0.048 from the dipolar fields between the atoms (without a sample's shape). Half the change in each element's spin–orbit energy is Ti +0.064, Fe +0.029, Sb +0.068. That splits what two elements cause together equally between them, and would add up to the first part if second order were exact.", "Orbital moments are means over a site's atoms, projected on orthogonalised (Löwdin) atomic orbitals, in second variation, and positive where parallel to the atom's spin.", "The anisotropy field 2|K|/M would be 4.6 T and the hardness 4.82, but no field, magnetic hardness or energy product is given as a value where μ₀M is under 0.2 T.", "The dipolar part is summed over the spin density of the run without spin–orbit coupling. It leaves out each atom's field on itself, taking an atom to be all the points that lie nearest to it. With touching spheres as the atoms, it would be +0.047 meV per magnetic atom, in place of +0.048.", "In its projected form, r²SCAN sees the spin density only along the direction that is being tested, so a tilt of the spins away from that direction has no exchange field. Symmetry lets the spins cant when they lie along some of these directions. The projected form leaves out the energy of that canting, which can exceed the whole anisotropy, and reverse its sign.", "The finest k-mesh has 1,400 points. The directions' energies are summed on it by tetrahedra, which have no smearing but converge more slowly with the k-mesh. The density, the spin and orbital moments and the elements' shares have a Gaussian smearing of 0.1 eV. The PAW data and the cutoff, of 561 eV, are the defaults of the DFT code."]}, "run_times": {"this_property": ["r²SCAN single point (18 atoms, 175 k-points, spin-polarised): 76 s on 4 vCPUs (Intel Xeon).", "NumPy and SciPy, dipolar sum over the spin density: 22 s on 4 vCPUs (Intel Xeon).", "r²SCAN single point with force-theorem magnetic anisotropy, continued from the converged state (18 atoms, 175 k-points, 1,400-point k-mesh for the non-self-consistent bands, spin-polarised): 9.7 min on 4 vCPUs (Intel Xeon).", "Together these used 45 vCPU-minutes."]}}